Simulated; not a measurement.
{"subject": "Diffusion of S along the coincidence interface of Cu(111) with Ta-terminated WC-type TaN(0001)", "series": ["Solutes and the host's own atoms diffusing along the coincidence interface of Cu(111) with Ta-terminated WC-type TaN(0001), in which the moving element changes", "Diffusion of S along interfaces of Cu (fcc), in which the liner or cap changes"], "method": "Plane-wave PAW r²SCAN, at a cutoff of 510 eV, with no spin–orbit coupling, zero-point energy, tunnelling or entropy. The periodic cell has 147 sites and one defect, 8.8 Å from its images. Its size is fixed, as are the atoms at its second interface, 14.7 Å away through the Cu and 11.0 Å on the other side. The perfect crystal's cell has 108 sites, and meshes that are about as dense. A learned potential proposed the defect's forms and the hops between them, some of several atoms at once, from 4.5 Å into the Cu, where heights are negative, to 1.0 Å beyond the interface. The guest wasn't tried on the sites of the TaN or inside that, where it may lie lower. An optimiser of ours then relaxed on r²SCAN's forces the forms that might be lowest, and the forms and saddles of the lowest routes, aiming at 0.03 eV/Å, on 6 k-points and with a Gaussian smearing of 0.25 eV. Those runs had no spin. Hops in which atoms pass from site to site in a ring round the cell were left out. Each relaxed hop was traced from end to end, in steps that move no atom by more than about 1 Å, so a short one may have no points but its ends and its top. No frequencies were calculated. Each energy is a single point on 33 k-points, with a search for lower electronic states, extrapolated from a smearing of 0.15 eV. There the program solves a few k-points and interpolates to the rest, and the search's trials take a coarser mesh. The other methods are such single points on r²SCAN's deciding structures, on 33 k-points, scaled to their own volume of Cu: PBEsol (480 eV, lengths × 0.9964) and RPBE (480 eV, lengths × 1.0269). Lengths, charges and moments are r²SCAN's. A route is a chain of hops that carries S on without end, at least partly along the named direction, and its migration barrier is its highest point over that defect's lowest form. A guest and its vacancy or extra atom travel together, within about half the cell's width, so routes on which they part are left out. Each activation energy counts from the lowest state in its own cell, so where the interface binds the mover it can have a higher one than the crystal and still carry more. An activation energy adds the cost of forming that defect from the lowest state of S in the same cell, with the host's atoms taken from or given to the perfect crystal.", "known_errors": "In random cases without a gap, a second search, twice as hard and on another potential, changed the easiest direction's value by 0.03 eV on average (2% of the mean value), and by over 0.1 eV in 4 of 32, and the other direction's by 0.02 eV on average (1% of the mean value), and by over 0.1 eV in 3 of 32. In tests, mostly of metals' grain boundaries, a new search in a cell of about twice the area changed the easiest direction's value by 0.15 eV on average (8% of the mean value), and by over 0.1 eV in 7 of 12, and the other direction's by 0.13 eV on average (6% of the mean value), and by over 0.1 eV in 3 of 11. One ordered boundary or interface at 0 K isn't a real one, which is more disordered and has many routes.", "lab_check": "This sort missed its lab check, of activation energies along wires' interfaces. Differences between liners or caps were off by 0.39 eV, or 128% of their measured size. Real liners and caps are often amorphous, and ours are crystals.", "clean_interface": {"method": "r²SCAN", "surface_cells_of_wire_and_partner": [4, 3], "angle_between_their_shortest_lattice_vectors_deg": 30.0, "wire_strain_percent": 0, "partner_principal_strains_percent": [-0.6, -0.6], "wire_thickness_A": 14.7, "partner_thickness_A": 11.0, "wire_atoms_in_a_full_layer": 12, "wire_atoms_added_at_the_interface": 0, "wires_outer_layers": [{"atoms": 12, "spacing_from_the_partners_first_layer_A": 2.31}], "pairs_across_the_interface": {"Cu-N": {"shortest_A": 3.84}, "Cu-Ta": {"shortest_A": 2.54, "within_3.62_A": {"pairs_per_nm2": 54.2, "mean_A": 2.9}}}, "work_of_separation_J_m2": 3.86, "work_of_parting_one_layer_within_the_wire_J_m2": 3.1, "found_by": "learned potentials' searches over translations and the number of the wire's atoms, with the lowest forms relaxed in r²SCAN. The orientation and termination were chosen, and the interface was kept sharp."}, "doubts": ["Some of these results are doubtful; see the notes after them."], "in_the_perfect_crystal": [{"defect": "S on a site", "searched": {"PET-MAD": {"starts": 5, "forms": 1}, "r²SCAN": {"forms": 1}}, "forms": [{"form": "A", "S": {"neighbours_A": {"Cu": [2.55, 2.55, 2.55, 2.56, 2.56, 2.56, 2.56, 2.56, 2.57, 2.57, 2.57, 2.57]}, "next_atom_beyond_those_A": 3.59, "Voronoi_volume_A3": 11.9, "from_the_nearest_Cu_site_A": 0.01, "Bader_charge_e": -0.75}, "over_the_lowest_form_eV": {"r²SCAN": 0.0}}], "lowest_form_over_the_lowest_state_of_S_here_eV": {"r²SCAN": 0.0, "PBEsol": 0.0, "RPBE": 0.0}}, {"defect": "S in place of Cu, with one Cu vacancy", "searched": {"PET-MAD": {"starts": 20, "forms": 5, "paths": 9}, "r²SCAN": {"forms": 1, "paths": 2}}, "forms": [{"form": "A", "S": {"neighbours_A": {"Cu": [2.4, 2.4, 2.41, 2.41, 2.55, 2.58, 2.7, 2.71, 2.72, 2.72, 2.81]}, "next_atom_beyond_those_A": 3.39, "Voronoi_volume_A3": 13.1, "from_the_nearest_Cu_site_A": 0.29, "Bader_charge_e": -0.74}, "emptiest_Cu_site_before_it_was_emptied": {"neighbours_A": {"Cu": [2.53, 2.53, 2.53, 2.53, 2.53, 2.53, 2.53, 2.53, 2.53, 2.53, 2.53, 2.53]}, "next_atom_beyond_those_A": 3.58, "Voronoi_volume_A3": 11.4}, "nearest_atom_to_that_site_now_A": 2.24, "S_to_that_A": 2.24, "over_the_lowest_form_eV": {"r²SCAN": 0.0}}], "lowest_form_over_the_lowest_state_of_S_here_eV": {"r²SCAN": 0.73, "PBEsol": 0.87, "RPBE": 0.64}, "main_hops": [{"hop": 1, "between_forms": ["A", "A"], "atoms_that_move_A": [["S", 1.96]], "S_at_the_top": {"neighbours_A": {"Cu": [2.25, 2.26, 2.29, 2.29]}, "next_atom_beyond_those_A": 2.73, "Voronoi_volume_A3": 14.4, "Bader_charge_e": -0.71}, "top_over_its_two_ends_eV": {"r²SCAN": [0.2, 0.2]}, "top_over_the_lowest_form_eV": {"r²SCAN": 0.2}}, {"hop": 2, "between_forms": ["A", "A"], "atoms_that_move_A": [["Cu", 2.5]], "Cu_at_the_top": {"neighbours_A": {"S": [2.25], "Cu": [2.34, 2.36, 2.36, 2.74, 2.75, 2.75, 2.76]}, "next_atom_beyond_those_A": 3.29, "Voronoi_volume_A3": 14.5, "Bader_charge_e": 0.2}, "top_over_its_two_ends_eV": {"r²SCAN": [0.74, 0.74]}, "top_over_the_lowest_form_eV": {"r²SCAN": 0.74}}], "lowest_route_in_any_direction": {"hops_in_a_repeat": 4, "repeat_A": 2.53, "highest_hop": 2, "migration_barrier_eV": {"r²SCAN": 0.74, "PBEsol": 0.74, "RPBE": 0.64}}}, {"defect": "S as an interstitial, or on a site beside an interstitial Cu atom", "not_calculated": "The learned potential put this defect's forms, and any routes that it found, over 1 eV above another's."}], "at_the_interface": [{"defect": "S on a site", "searched": {"PET-MAD": {"starts": 20, "forms": 4}, "r²SCAN": {"forms": 1}}, "forms": [{"form": "A", "S": {"height_A": -0.64, "neighbours_A": {"Cu": [2.16, 2.43, 2.48, 2.77], "Ta": [2.35, 2.58, 2.58]}, "next_atom_beyond_those_A": 2.98, "Voronoi_volume_A3": 13.4, "from_the_nearest_Cu_site_A": 0.68, "Bader_charge_e": -1.03}, "over_the_lowest_form_eV": {"r²SCAN": 0.0}}], "lowest_form_over_the_lowest_state_of_S_here_eV": {"r²SCAN": 0.03, "PBEsol": 0.0, "RPBE": 0.0}}, {"defect": "S in place of Cu, with one Cu vacancy", "searched": {"PET-MAD": {"starts": 96, "forms": 70, "paths": 154}, "r²SCAN": {"forms": 9, "paths": 6, "further_tops_looked_at": 9}}, "forms": [{"form": "A", "S": {"height_A": -0.63, "neighbours_A": {"Cu": [2.39, 2.43, 2.61], "Ta": [2.44, 2.49, 2.5]}, "next_atom_beyond_those_A": 3.19, "Voronoi_volume_A3": 15.3, "from_the_nearest_Cu_site_A": 0.88, "Bader_charge_e": -1.02}, "emptiest_Cu_site_before_it_was_emptied": {"height_A": -1.12, "neighbours_A": {"Cu": [2.36, 2.36, 2.36, 2.57, 2.57, 2.57, 2.7, 2.7, 2.7], "Ta": [2.82, 2.82, 2.82]}, "next_atom_beyond_those_A": 3.6, "Voronoi_volume_A3": 12.3}, "nearest_atom_to_that_site_now_A": 1.73, "S_to_that_A": 1.73, "over_the_lowest_form_eV": {"r²SCAN": 0.0}}, {"form": "B", "S": {"height_A": -0.78, "neighbours_A": {"Cu": [2.35, 2.37, 2.38, 2.44], "Ta": [2.44, 2.47]}, "next_atom_beyond_those_A": 2.82, "Voronoi_volume_A3": 13.8, "from_the_nearest_Cu_site_A": 1.22, "Bader_charge_e": -1.04}, "emptiest_Cu_site_before_it_was_emptied": {"height_A": -1.16, "neighbours_A": {"Cu": [2.36, 2.48, 2.54, 2.54, 2.54, 2.55, 2.55, 2.61, 2.7], "Ta": [2.54]}, "next_atom_beyond_those_A": 3.12, "Voronoi_volume_A3": 12.6}, "nearest_atom_to_that_site_now_A": 1.44, "S_to_that_A": 1.6, "host_atoms_well_off_their_sites": 1, "over_the_lowest_form_eV": {"r²SCAN": 0.26}}, {"form": "C", "S": {"height_A": -0.84, "neighbours_A": {"Cu": [2.25, 2.3, 2.36, 2.58], "Ta": [2.46, 2.55]}, "next_atom_beyond_those_A": 2.85, "Voronoi_volume_A3": 13.4, "from_the_nearest_Cu_site_A": 1.12, "Bader_charge_e": -1.03}, "emptiest_Cu_site_before_it_was_emptied": {"height_A": -1.12, "neighbours_A": {"Cu": [2.36, 2.36, 2.36, 2.57, 2.57, 2.57, 2.7, 2.7, 2.7], "Ta": [2.82, 2.82, 2.82]}, "next_atom_beyond_those_A": 3.6, "Voronoi_volume_A3": 12.3}, "nearest_atom_to_that_site_now_A": 1.41, "S_to_that_A": 2.93, "host_atoms_well_off_their_sites": 2, "over_the_lowest_form_eV": {"r²SCAN": 0.43}}], "lowest_form_over_the_lowest_state_of_S_here_eV": {"r²SCAN": 0.0, "PBEsol": 0.1, "RPBE": 0.03}, "main_hops": [{"hop": 1, "between_forms": ["one that isn't listed", "one that isn't listed"], "atoms_that_move_A": [["Cu", 1.73], ["Cu", 1.65], ["Cu", 1.37], ["Cu", 1.21], ["Cu", 0.94], ["Cu", 0.9], ["Cu", 0.82]], "Cu_at_the_top": {"height_A": -1.19, "neighbours_A": {"Cu": [2.27, 2.39, 2.48, 2.51, 2.52, 2.52, 2.59], "Ta": [2.53]}, "next_atom_beyond_those_A": 3.06, "Voronoi_volume_A3": 13.0, "Bader_charge_e": -0.18}, "top_over_the_lowest_form_eV": {"r²SCAN": 0.63}}, {"hop": 2, "between_forms": ["one that isn't listed", "B"], "atoms_that_move_A": [["S", 1.68], ["Cu", 1.37], ["Cu", 1.3], ["Cu", 1.28], ["Cu", 1.25], ["Cu", 1.17]], "S_at_the_top": {"height_A": -0.77, "neighbours_A": {"Cu": [2.18, 2.39, 2.39, 2.43, 2.45, 2.77], "Ta": [2.41, 2.63, 2.71]}, "next_atom_beyond_those_A": 3.43, "Voronoi_volume_A3": 11.9, "Bader_charge_e": -1.07}, "top_over_the_lowest_form_eV": {"r²SCAN": 0.67}}, {"hop": 3, "between_forms": ["C", "B"], "atoms_that_move_A": [["S", 2.59], ["Cu", 1.49], ["Cu", 1.08], ["Cu", 1.07], ["Cu", 0.89], ["Cu", 0.88]], "S_at_the_top": {"height_A": -0.67, "neighbours_A": {"Cu": [2.19, 2.39, 2.47], "Ta": [2.39, 2.48]}, "next_atom_beyond_those_A": 2.78, "Voronoi_volume_A3": 13.5, "Bader_charge_e": -1.01}, "top_over_its_two_ends_eV": {"r²SCAN": [0.29, 0.46]}, "top_over_the_lowest_form_eV": {"r²SCAN": 0.72}}], "lowest_route_along_[-101]": {"highest_hop": 3, "migration_barrier_eV": {"r²SCAN": 0.72, "PBEsol": 0.67, "RPBE": 0.63}}, "lowest_route_along_[1-21]": {"highest_hop": 3, "migration_barrier_eV": {"r²SCAN": 0.72, "PBEsol": 0.67, "RPBE": 0.63}}}, {"defect": "S as an interstitial, or on a site beside an interstitial Cu atom", "no_result": "No form of it was relaxed at the interface in an otherwise unchanged host."}], "result": {"in the perfect crystal": {"carried_in_r²SCAN_by": "S in place of Cu, with one Cu vacancy", "activation_energy_eV": {"r²SCAN": 1.47, "PBEsol": 1.61, "RPBE": 1.28}}, "along [-101]": {"carried_in_r²SCAN_by": "S in place of Cu, with one Cu vacancy", "activation_energy_eV": {"r²SCAN": 0.72, "PBEsol": 0.77, "RPBE": 0.66}}, "along [1-21]": {"carried_in_r²SCAN_by": "S in place of Cu, with one Cu vacancy", "activation_energy_eV": {"r²SCAN": 0.72, "PBEsol": 0.77, "RPBE": 0.66}}, "segregation_energy_eV_negative_if_bound": {"r²SCAN": -1.04, "PBEsol": -0.9, "RPBE": -1.09}, "easiest_top_over_the_lowest_state_in_the_perfect_crystal_eV": {"r²SCAN": -0.32, "PBEsol": -0.13, "RPBE": -0.43}, "easiest_direction_less_the_perfect_crystal_eV": {"r²SCAN": -0.75, "PBEsol": -0.84, "RPBE": -0.62}, "agreement": "The methods agree on the sign. In r²SCAN, PBEsol and RPBE the activation energy is lower along the interface. They span 0.22 eV, or 26% of the largest.", "with_the_segregation_energy_counted": {"about": "That difference plus the segregation energy is the change in the activation energy of the flux of S, while it's dilute and in equilibrium with the perfect crystal. A strongly bound one soon fills its sites, and then gains less.", "easiest_direction_less_the_perfect_crystal_eV": {"r²SCAN": -1.8, "PBEsol": -1.74, "RPBE": -1.71}, "agreement": "The methods agree on the sign. In r²SCAN, PBEsol and RPBE that flux has a lower activation energy along the interface. They span 0.09 eV, or 5% of the largest."}, "log10_rates": {"about": "The common logarithm of (kT/h) exp(−E/kT), per second, with that activation energy as E. The prefactor is assumed, and entropies and correlation are left out, so it may be off by a few powers of ten.", "at_100_C": {"easiest direction": {"r²SCAN": 3.2, "PBEsol": 2.5, "RPBE": 4.0, "spread": 1.5}, "perfect crystal": {"r²SCAN": -7.0, "PBEsol": -8.9, "RPBE": -4.4, "spread": 4.5}}, "at_400_C": {"easiest direction": {"r²SCAN": 7.8, "PBEsol": 7.4, "RPBE": 8.2, "spread": 0.8}, "perfect crystal": {"r²SCAN": 2.1, "PBEsol": 1.1, "RPBE": 3.6, "spread": 2.5}}}}, "structures": {"of": "S in place of Cu, with one Cu vacancy, at the interface, relaxed in r²SCAN", "cell_A": [[7.5849, 4.3791, 0.0], [-7.5849, 4.3791, 0.0], [0.0, 0.0, 25.7241]], "interface_at_z_A": 12.86, "symbols": "N N N Ta Ta Ta N N N Ta Ta Ta N N N Ta Ta Ta Cu Cu Cu Cu Cu Cu Cu Cu Cu Cu Cu Cu Ta Ta Ta N N N Ta Ta Ta N N N Ta Ta Ta Ta Ta Ta N N N Ta Ta Ta N N N Ta Ta Ta Ta Ta Ta N N N Ta Ta Ta N N N Ta Ta Ta Cu Cu Cu Cu Cu Cu Cu Cu Cu Cu Cu Cu Cu Cu Cu Cu Cu Cu Cu Cu Cu Cu Cu Cu Cu Cu Cu Cu Cu Cu Cu Cu Cu Cu Cu Cu Cu Cu Cu Cu Cu Cu Cu Cu Cu Cu Cu Cu Cu Cu Cu Cu Cu Cu Cu Cu Cu Cu Cu Cu Cu Cu Cu Cu Cu Cu Cu Cu Cu Cu S", "lowest_form_A": [[2.48, 4.38, 21.23], [2.49, 1.46, 21.23], [-0.05, 2.93, 21.23], [1.62, 0.02, 22.7], [4.19, 1.46, 22.7], [1.63, 2.9, 22.7], [-0.05, 8.76, 21.23], [-0.04, 5.84, 21.23], [-2.58, 7.31, 21.23], [-0.9, 4.4, 22.7], [1.66, 5.84, 22.7], [-0.9, 7.28, 22.7], [5.01, 8.76, 21.23], [5.01, 5.84, 21.23], [2.48, 7.31, 21.23], [4.15, 4.4, 22.7], [6.72, 5.84, 22.7], [4.15, 7.28, 22.7], [0.8, 1.46, 24.98], [-0.38, 3.5, 25.01], [2.15, 3.8, 25.01], [3.15, 1.46, 25.01], [-1.73, 5.84, 24.98], [-2.91, 7.88, 25.01], [-0.38, 8.18, 25.01], [0.62, 5.84, 25.01], [3.32, 5.84, 24.98], [2.14, 7.88, 25.01], [4.68, 8.18, 25.01], [5.68, 5.84, 25.01], [1.65, 0.03, 13.99], [4.2, 1.47, 14.02], [1.63, 2.9, 13.95], [2.49, 4.39, 15.47], [2.49, 1.48, 15.46], [-0.04, 2.94, 15.46], [1.64, 0.02, 16.9], [4.17, 1.47, 16.91], [1.64, 2.93, 16.89], [5.01, 0.01, 18.36], [2.48, 1.47, 18.35], [-0.04, 2.93, 18.35], [1.64, 0.01, 19.8], [4.17, 1.47, 19.8], [1.64, 2.92, 19.8], [-0.89, 4.41, 14.03], [1.66, 5.89, 14.05], [-0.91, 7.28, 14.0], [-0.04, 8.77, 15.46], [-0.04, 5.86, 15.49], [-2.57, 7.32, 15.49], [-0.88, 4.39, 16.91], [1.64, 5.85, 16.92], [-0.88, 7.31, 16.91], [2.48, 4.39, 18.35], [-0.04, 5.85, 18.36], [-2.57, 7.31, 18.36], [-0.89, 4.38, 19.8], [1.64, 5.84, 19.8], [-0.89, 7.3, 19.8], [4.2, 4.42, 14.06], [6.72, 5.86, 13.99], [4.17, 7.31, 14.03], [5.01, 8.76, 15.48], [5.03, 5.86, 15.49], [2.49, 7.32, 15.49], [4.17, 4.39, 16.92], [6.7, 5.85, 16.9], [4.17, 7.31, 16.91], [7.54, 4.39, 18.35], [5.02, 5.85, 18.36], [2.48, 7.31, 18.36], [4.17, 4.38, 19.81], [6.7, 5.84, 19.8], [4.17, 7.3, 19.81], [2.01, 0.67, 1.37], [0.81, 2.88, 1.37], [3.3, 2.9, 1.36], [4.55, 0.74, 1.38], [3.28, -0.05, 3.44], [2.02, 2.13, 3.44], [-0.51, 2.14, 3.44], [0.74, -0.05, 3.43], [0.73, 1.38, 5.5], [-0.53, 3.57, 5.5], [2.0, 3.57, 5.52], [3.27, 1.39, 5.51], [1.99, 0.63, 7.55], [0.71, 2.81, 7.58], [3.24, 2.82, 7.61], [4.52, 0.63, 7.58], [3.23, -0.14, 9.64], [1.95, 2.07, 9.64], [-0.59, 2.01, 9.65], [0.77, -0.12, 9.62], [3.08, 1.21, 11.73], [0.72, 1.33, 11.72], [-0.55, 3.33, 11.72], [-0.52, 5.05, 1.36], [-1.72, 7.26, 1.37], [0.77, 7.27, 1.36], [2.02, 5.12, 1.37], [0.75, 4.32, 3.43], [-0.5, 6.5, 3.43], [-3.04, 6.53, 3.44], [-1.78, 4.32, 3.44], [-1.79, 5.76, 5.49], [-3.06, 7.95, 5.52], [-0.54, 7.95, 5.49], [0.74, 5.76, 5.5], [-0.54, 5.02, 7.55], [-1.82, 7.19, 7.58], [0.71, 7.2, 7.55], [1.99, 5.0, 7.59], [0.68, 4.23, 9.62], [-0.56, 6.47, 9.63], [-3.11, 6.41, 9.66], [-1.77, 4.26, 9.61], [-0.42, 8.05, 11.65], [0.56, 5.67, 11.71], [-1.78, 5.68, 11.74], [-2.95, 7.69, 11.77], [4.54, 5.05, 1.37], [3.34, 7.26, 1.37], [5.83, 7.27, 1.36], [7.08, 5.12, 1.37], [5.8, 4.33, 3.44], [4.55, 6.51, 3.44], [2.02, 6.52, 3.44], [3.27, 4.32, 3.45], [3.26, 5.76, 5.52], [2.0, 7.95, 5.49], [4.53, 7.95, 5.5], [5.79, 5.76, 5.51], [4.5, 5.01, 7.61], [3.24, 7.2, 7.56], [5.78, 7.19, 7.56], [7.04, 4.99, 7.57], [5.74, 4.25, 9.67], [4.46, 6.48, 9.64], [1.95, 6.43, 9.59], [3.23, 4.26, 9.72], [4.6, 8.02, 11.65], [5.41, 5.68, 11.78], [2.2, 7.57, 11.77], [2.51, 4.4, 12.23]], "top_of_the_easiest_route_A": [[2.48, 4.38, 21.23], [2.49, 1.46, 21.23], [-0.05, 2.93, 21.23], [1.62, 0.02, 22.7], [4.19, 1.46, 22.7], [1.63, 2.9, 22.7], [-0.05, 8.76, 21.23], [-0.04, 5.84, 21.23], [-2.58, 7.31, 21.23], [-0.9, 4.4, 22.7], [1.66, 5.84, 22.7], [-0.9, 7.28, 22.7], [5.01, 8.76, 21.23], [5.01, 5.84, 21.23], [2.48, 7.31, 21.23], [4.15, 4.4, 22.7], [6.72, 5.84, 22.7], [4.15, 7.28, 22.7], [0.8, 1.46, 24.98], [-0.38, 3.5, 25.01], [2.15, 3.8, 25.01], [3.15, 1.46, 25.01], [-1.73, 5.84, 24.98], [-2.91, 7.88, 25.01], [-0.38, 8.18, 25.01], [0.62, 5.84, 25.01], [3.32, 5.84, 24.98], [2.14, 7.88, 25.01], [4.68, 8.18, 25.01], [5.68, 5.84, 25.01], [1.62, 0.01, 13.97], [4.17, 1.46, 14.02], [1.61, 2.91, 14.0], [2.46, 4.38, 15.5], [2.47, 1.46, 15.47], [-0.07, 2.92, 15.45], [1.63, 0.0, 16.9], [4.16, 1.46, 16.91], [1.63, 2.92, 16.9], [5.0, 0.0, 18.36], [2.47, 1.46, 18.35], [-0.06, 2.92, 18.35], [1.64, 0.0, 19.8], [4.16, 1.46, 19.8], [1.64, 2.92, 19.8], [-0.91, 4.41, 14.02], [1.65, 5.83, 14.02], [-0.86, 7.29, 14.04], [-0.06, 8.77, 15.46], [-0.04, 5.84, 15.49], [-2.58, 7.31, 15.49], [-0.9, 4.38, 16.91], [1.63, 5.84, 16.92], [-0.9, 7.31, 16.91], [2.47, 4.38, 18.36], [-0.05, 5.84, 18.36], [-2.58, 7.3, 18.36], [-0.89, 4.38, 19.8], [1.64, 5.84, 19.81], [-0.89, 7.3, 19.8], [4.12, 4.4, 14.09], [6.67, 5.86, 13.94], [4.14, 7.29, 14.02], [5.0, 8.77, 15.48], [5.0, 5.85, 15.49], [2.47, 7.31, 15.48], [4.16, 4.38, 16.93], [6.68, 5.84, 16.89], [4.16, 7.31, 16.91], [7.53, 4.39, 18.35], [5.01, 5.84, 18.36], [2.47, 7.3, 18.36], [4.16, 4.38, 19.81], [6.69, 5.84, 19.8], [4.16, 7.3, 19.8], [2.06, 0.69, 1.37], [0.86, 2.91, 1.37], [3.35, 2.91, 1.36], [4.6, 0.76, 1.37], [3.37, -0.01, 3.43], [2.11, 2.17, 3.44], [-0.42, 2.18, 3.44], [0.83, -0.01, 3.45], [0.86, 1.45, 5.52], [-0.4, 3.64, 5.5], [2.12, 3.63, 5.51], [3.4, 1.44, 5.5], [2.16, 0.72, 7.59], [0.88, 2.9, 7.6], [3.41, 2.9, 7.58], [4.69, 0.7, 7.56], [3.46, -0.1, 9.61], [2.17, 2.21, 9.7], [-0.37, 2.13, 9.68], [0.98, -0.01, 9.67], [3.2, 1.0, 11.7], [0.97, 1.58, 11.76], [-0.21, 3.56, 11.73], [-0.47, 5.07, 1.37], [-1.67, 7.29, 1.36], [0.82, 7.3, 1.36], [2.07, 5.14, 1.37], [0.84, 4.37, 3.43], [-0.42, 6.56, 3.43], [-2.95, 6.56, 3.43], [-1.69, 4.37, 3.44], [-1.66, 5.82, 5.5], [-2.93, 8.01, 5.5], [-0.4, 8.01, 5.52], [0.87, 5.83, 5.48], [-0.36, 5.1, 7.55], [-1.65, 7.28, 7.58], [0.9, 7.29, 7.57], [2.14, 5.09, 7.55], [0.92, 4.36, 9.66], [-0.39, 6.6, 9.6], [-2.94, 6.51, 9.62], [-1.56, 4.37, 9.6], [-0.1, 8.25, 11.75], [0.54, 5.88, 11.73], [-1.82, 5.68, 11.7], [4.59, 5.07, 1.37], [3.39, 7.29, 1.36], [5.88, 7.3, 1.36], [7.13, 5.14, 1.37], [5.9, 4.37, 3.44], [4.64, 6.55, 3.44], [2.11, 6.57, 3.43], [3.36, 4.36, 3.44], [3.4, 5.82, 5.49], [2.13, 8.02, 5.5], [4.66, 8.01, 5.49], [5.93, 5.82, 5.51], [4.69, 5.08, 7.56], [3.41, 7.27, 7.54], [5.96, 7.28, 7.56], [7.22, 5.08, 7.6], [5.96, 4.37, 9.67], [4.71, 6.55, 9.58], [2.15, 6.49, 9.65], [3.45, 4.38, 9.6], [4.96, 7.9, 11.67], [4.43, 5.59, 11.77], [2.29, 4.17, 11.8], [2.5, 7.35, 11.86], [5.12, 3.34, 12.19]]}, "notes_on_the_results": {"doubts": ["For S in place of Cu, with one Cu vacancy, at the interface: its highest hop along [-101] moves 6 atoms at once, by 8.0 Å in all, in a cell only 8.8 Å wide, so its barrier may depend on that width.", "For S in place of Cu, with one Cu vacancy, at the interface: its highest hop along [1-21] moves 6 atoms at once, by 8.0 Å in all, in a cell only 8.8 Å wide, so its barrier may depend on that width."]}, "run_times": ["search for forms and paths on the learned potential PET-MAD, 22 runs (107 to 148 atoms): 2 to 5,277 s each on 8 vCPUs (AMD EPYC, Intel Xeon).", "search for forms and paths on the learned potential PET-MAD, 3 runs (146 to 148 atoms): 3 to 3,100 s each on 16 vCPUs (AMD EPYC, Intel Xeon).", "r²SCAN relaxations of forms, paths and saddles in the DFT code, in which at least one calculation stopped for want of memory, 25 runs: 414 to 2,147 s each on 8 vCPUs (AMD EPYC, Intel Xeon).", "r²SCAN relaxations of forms, paths and saddles in the DFT code, 45 runs (146 to 148 atoms): 272 to 8,755 s each on 16 vCPUs (AMD EPYC, Intel Xeon).", "r²SCAN single point, with a search for lower electronic states, in the DFT code, 12 runs (107 to 147 atoms): 39 to 70 s each on one H100.", "PBEsol stresses of the perfect crystal, for its lattice, in the DFT code (1 atoms): 4 s on 16 vCPUs (AMD EPYC).", "PBEsol single point, with a search for lower electronic states, in the DFT code, 8 runs (107 to 147 atoms): 26 to 38 s each on one H100.", "RPBE stresses of the perfect crystal, for its lattice, in the DFT code (1 atoms): 5 s on 16 vCPUs (AMD EPYC).", "RPBE single point, with a search for lower electronic states, in the DFT code, 8 runs (107 to 147 atoms): 26 to 40 s each on one H100.", "r²SCAN relaxations of forms, paths and saddles in the DFT code, 5 runs (107 to 146 atoms): 167 to 876 s each on 8 vCPUs (AMD EPYC, Intel Xeon).", "r²SCAN single point, with a search for lower electronic states, in the DFT code (147 atoms): 59 s on one H200.", "PBEsol single point, with a search for lower electronic states, in the DFT code (147 atoms): 34 s on one H200.", "RPBE single point, with a search for lower electronic states, in the DFT code (147 atoms): 35 s on one H200."]}